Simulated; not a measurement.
{"formula": "Cs2YAgAt6", "space_group": "Fm-3m", "property": "Bader charges", "method": {"name": "r²SCAN+rVV10, with Bader's analysis of the density", "program": "our DFT code", "known_error": "In our tests on over 100 crystals, our DFT code's and VASP's mean charges of an element differed by 0.01 e in the median, and by about 0.3 e at most, in perchlorates, where our DFT code's match a calculation with all the electrons."}, "notes": ["A Bader charge is not an oxidation state: in a salt it's usually smaller, and in an alloy it also counts how the atoms share the space.", "Our own script averages the atoms' charges, and gives any maximum of the density on a bond between two like atoms of a non-metal or metalloid to those atoms.", "The values leave out spin–orbit coupling.", "The remaining notes are on the crystal's structure and ground state.", "Nearly all the compounds of At from which the hull is built are copies of like elements' compounds, so a missing competing phase is likelier than usual.", "Spin–orbit coupling, left out unless a result names it, is strong in At. In our r²SCAN tests it raised four astatides' formation energies by 0.2 eV per At atom, lowered KAtF₄'s by as much, and narrowed the astatides' gaps by up to 0.9 eV.", "The gap in r²SCAN+rVV10 is typically 20 to 30% too narrow, by our tests.", "With spin–orbit coupling a gap in r²SCAN+rVV10 is usually too narrow, so it needn't be nearer the real one than the gap without."], "values": {"mean_charges_e": {"Cs": 0.85, "Y": 1.87, "Ag": 0.35, "At": -0.65}, "mean_basin_volumes_Å3": {"Cs": 44.6, "Y": 16.5, "Ag": 20.9, "At": 56.1}}, "structure": {"cell": {"a": 12.285}, "sites": [["Cs", "8c", 0.25, 0.25, 0.25], ["Y", "4a", 0, 0, 0], ["Ag", "4b", 0.5, 0.5, 0.5], ["At", "24e", 0.2516, 0, 0]], "relaxed_in": "r²SCAN+rVV10", "starting_structure": "a guess, made by putting other elements into another crystal's structure, with its cell estimated from like compounds, by learned potentials and a fit to DFT's volumes"}, "ground_state": {"method": "r²SCAN+rVV10", "program": "our DFT code", "energy_above_hull_meV_per_atom": 34, "magnetic_order": "none"}, "run_times": {"this_property": ["Our DFT code, r²SCAN+rVV10 single point with Bader charges (10 atoms, 5×5×5 k-mesh): 40 s on 4 vCPUs (Intel Xeon)."]}}